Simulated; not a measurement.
{"formula": "FrLi3Cl4", "space_group": "Cmcm", "property": "Bader charges", "method": {"name": "r²SCAN, with Bader's analysis of the density", "program": "our DFT code", "known_error": "In our tests on over 100 crystals, our DFT code's and VASP's mean charges of an element differed by 0.01 e in the median, and by about 0.3 e at most, in perchlorates, where our DFT code's match a calculation with all the electrons."}, "notes": ["A Bader charge is not an oxidation state: in a salt it's usually smaller, and in an alloy it also counts how the atoms share the space.", "Our own script averages the atoms' charges, and gives any maximum of the density on a bond between two like atoms of a non-metal or metalloid to those atoms.", "The values leave out spin–orbit coupling.", "The remaining notes are on the crystal's structure and ground state.", "Nearly all the compounds of Fr from which the hull is built are copies of like elements' compounds, so a missing competing phase is likelier than usual.", "The gap of a halide in r²SCAN is typically 25 to 35% too narrow, by our tests."], "values": {"mean_charges_e": {"Fr": 0.87, "Li": 0.91, "Cl": -0.9}, "mean_basin_volumes_Å3": {"Fr": 39.9, "Li": 3.8, "Cl": 33.9}}, "structure": {"cell": {"a": 4.686, "b": 30.836, "c": 5.169}, "sites": [["Fr", "4c", 0, 0.1526, 0.25], ["Li", "4c", 0, 0.0319, 0.25], ["Li", "4c", 0, 0.2739, 0.25], ["Li", "4c", 0, 0.4297, 0.25], ["Cl", "4c", 0, 0.3507, 0.25], ["Cl", "4c", 0, 0.5588, 0.25], ["Cl", "4c", 0, 0.7469, 0.25], ["Cl", "4c", 0, 0.955, 0.25]], "relaxed_in": "r²SCAN", "starting_structure": "a guess, made by putting other elements into another crystal's structure, with its cell estimated from like compounds, by learned potentials and a fit to DFT's volumes"}, "ground_state": {"method": "r²SCAN", "program": "our DFT code", "energy_above_hull_meV_per_atom": 25, "magnetic_order": "none"}, "run_times": {"this_property": ["Our DFT code, r²SCAN single point with Bader charges (16 atoms, 120 k-points): 39 s on 4 vCPUs (Intel Xeon)."]}}